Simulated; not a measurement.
{"material": "F-43m ZnSe(110) on P6₃/mmc WS₂(0001)", "family": "junctions of semiconductors and insulators", "design": {"substrate": "WS2", "film": "ZnSe", "fit": 1}, "method": "One abrupt interface between two stoichiometric slabs in vacuum, at 0 K, with the film strained to the substrate. Indices are on the axes of each space group's standard setting. Each crystal was relaxed beforehand in r²SCAN+rVV10 in VASP. The learned potential PET-MAD ranked its faces and endings, and with D3 chose the arrangement, and but for magnetic metals and some other magnets set the film's thinning and inner displacements and each slab's far face, which DFT holds as they are. r²SCAN+rVV10 in our DFT code (PAW, 480 eV, dipole correction) relaxed up to 6 Å on each side of the interface, and the same atoms of each slab alone, for up to three pairs of endings. The values are those of the pair with the highest work of separation less the cost of its two cuts, which is the potential's less what the bare slabs gain in DFT. Band edges are those of the unstrained bulk crystals in HSE06, plus any spin–orbit shift from r²SCAN in VASP, lined up by the atoms' potentials in each slab's middle, and followed to the interface along any field there.", "check_against_measurements": {"summary": "The valence offsets were compared with published measurements on 103 pairs, whatever face was measured, and the conduction offsets on 40, many of them derived from measured gaps. They were 0.91 and 0.93 eV off (root mean square). Half of the valence offsets were within 0.38 eV, but 19 missed by over 1 eV, and the worst by 3.9 eV. Sorted afterwards, those with a face that is said to be made neutral by a partly filled plane, or with a warning of a field, did no better than predicting no change, and those with a gap of over 6 eV were about 1.2 eV off. The work and the dipole are unchecked. About a fifth of the library was added after this comparison: most of its magnets, ordered alloys and semimetals, every crystal of over 24 atoms, and those with Pr, Nd or a noble gas.", "properties": {"valence offset": {"bar": "missed, with a mean error in a change of 0.92 eV, against a bar of 0.35 and 1.76 for predicting no change", "least_change_taken_as_resolved": "0.95 eV"}, "conduction offset": {"bar": "missed, with a mean error in a change of 0.70 eV, against a bar of 0.35 and 1.42 for predicting no change", "least_change_taken_as_resolved": "0.95 eV"}}}, "known_limit": "Our DFT code often warns that a k-mesh, which is shifted off Γ, lacks the crystal's symmetry. For 107 bulk crystals with that warning, the HSE06 gaps were within 0.1 eV of VASP's. Its effect on the slabs is untested.", "warnings": ["Nothing tests how far the two crystals would react in time, or whether this interface could be grown. Other faces, endings or oxygen contents can give very different values."], "caution": "Some of these results are doubtful; see the notes after them.", "substrate": {"formula": "WS2", "space_group": "P6_3/mmc", "lattice_lengths_A": [3.167, 3.167, 12.419], "face": "(0001)", "cells_in_the_ending": 1, "outer_planes_before_relaxing": "S, W at 1.6 Å", "on_the_relaxed_bare_face": "each element's outermost atom lies at a depth of 0.0 Å for S and 1.6 Å for W", "hse06_gap_eV": 1.5, "r2scan_rvv10_gap_without_spin_orbit_coupling_eV": 1.11, "spin_orbit_coupling_included": true, "bare_ionisation_energy_eV": 5.45, "bare_electron_affinity_eV": 3.95}, "film": {"formula": "ZnSe", "space_group": "F-43m", "lattice_lengths_A": [5.645, 5.645, 5.645], "face": "(110)", "cells_in_the_ending": 1, "outer_planes_before_relaxing": "ZnSe, ZnSe at 2.0 Å", "on_the_relaxed_bare_face": "each element's outermost atom lies at a depth of 0.0 Å for Se and 0.6 Å for Zn", "note": "The lattice lengths are the unstrained crystal's, and the bare levels the strained film's.", "hse06_gap_eV": 2.34, "r2scan_rvv10_gap_without_spin_orbit_coupling_eV": 1.87, "spin_orbit_coupling_included": true, "bare_ionisation_energy_eV": 6.16, "bare_electron_affinity_eV": 3.82}, "fit": "4 cells of ZnSe(110) on 10 of WS₂(0001), with [001] along [1-100], in 86.9 Å² and 200 atoms; the film is strained by −0.8% and −2.8% in the plane and +1.6% along its normal", "values": {"valence_offset_eV": -0.7, "conduction_offset_eV": 0.14, "work_of_separation_J_per_m2": 0.23, "shortest_distance_across_A": 3.42, "interface_dipole_eV": 0.01, "alignment": "between types I and II, as the two conduction edges are nearly level"}, "standard_errors": {}, "definitions": {"valence_offset_eV": "The film's valence edge less the substrate's.", "conduction_offset_eV": "The film's conduction edge less the substrate's.", "work_of_separation_J_per_m2": "The energy to part the interface into two relaxed slabs, with the film still strained.", "shortest_distance_across_A": "The shortest distance between an atom of the substrate and one of the film.", "interface_dipole_eV": "How far joining raises the film's levels against the substrate's, from where a common vacuum level puts them."}, "search": ["the learned potential PET-MAD, with D3's dispersion, relaxed 32 placings, and has a work of separation of 0.29 J/m² for this one", "WS₂ ends, before relaxing and in one cell of its face, in S, W at 1.6 Å", "ZnSe ends, before relaxing and in one cell of its face, in ZnSe, ZnSe at 2.0 Å"], "other_endings": [], "bonding": "shortest distance across 3.42 Å (Se–S, the film's atom first); contacts within 1.17 times their covalent radii and 0.7 Å of both atoms' shortest: none", "structure": {"cell_A": [[0.0, 5.486, 0.0], [-15.837, 0.0, 0.0], [0.0, 0.0, 57.6]], "symbols": "S W S S W S S W S S W S S W S S W S S W S S W S S W S S W S S W S S W S S W S S W S S W S S W S S W S S W S S W S S W S S W S S W S S W S S W S S W S S W S S W S S W S S W S S W S S W S S W S S W S S W S S W S S W S S W S S W S S W S S W S Zn Se Zn Se Zn Se Zn Se Zn Se Zn Se Zn Se Zn Se Zn Se Zn Se Zn Se Zn Se Zn Se Zn Se Zn Se Zn Se Zn Se Zn Se Zn Se Zn Se Zn Se Zn Se Zn Se Zn Se Zn Se Zn Se Zn Se Zn Se Zn Se Zn Se Zn Se Zn Se Zn Se Zn Se Zn Se Zn Se Zn Se Zn Se Zn Se Zn Se", "substrate_atoms": 120, "positions_from_the_learned_potential_A": [[-11.08, 0.91, 7.15], [-12.67, 1.83, 8.71], [-11.09, 0.91, 10.27], [-12.67, 1.83, 13.32], [-11.09, 0.91, 14.89], [-12.67, 1.83, 16.45], [-11.09, 0.91, 19.53], [-12.67, 1.83, 21.1], [-11.09, 0.91, 22.66], [-12.66, 0.0, 25.65], [-11.08, 4.58, 27.21], [-12.66, 0.01, 28.77], [-12.67, 3.66, 7.15], [-14.25, 4.57, 8.71], [-12.67, 3.66, 10.27], [-14.25, 4.57, 13.32], [-12.67, 3.66, 14.89], [-14.25, 4.57, 16.45], [-12.67, 3.66, 19.53], [-14.25, 4.57, 21.1], [-12.67, 3.66, 22.66], [-14.24, 2.75, 25.65], [-12.66, 1.84, 27.21], [-14.25, 2.74, 28.77], [-7.92, 0.91, 7.15], [-9.5, 1.83, 8.71], [-7.92, 0.91, 10.27], [-9.5, 1.83, 13.32], [-7.92, 0.91, 14.89], [-9.5, 1.83, 16.45], [-7.92, 0.91, 19.53], [-9.5, 1.83, 21.1], [-7.92, 0.91, 22.66], [-9.49, 0.01, 25.65], [-7.91, 4.57, 27.21], [-9.49, 0.02, 28.77], [-9.5, 3.66, 7.15], [-11.09, 4.57, 8.71], [-9.5, 3.66, 10.27], [-11.09, 4.57, 13.32], [-9.5, 3.66, 14.89], [-11.09, 4.57, 16.45], [-9.5, 3.66, 19.53], [-11.09, 4.57, 21.1], [-9.5, 3.66, 22.66], [-11.08, 2.75, 25.65], [-9.49, 1.84, 27.21], [-11.08, 2.75, 28.78], [-4.75, 0.91, 7.15], [-6.34, 1.83, 8.71], [-4.75, 0.91, 10.27], [-6.33, 1.83, 13.32], [-4.75, 0.91, 14.89], [-6.33, 1.83, 16.45], [-4.75, 0.91, 19.53], [-6.33, 1.83, 21.1], [-4.75, 0.91, 22.66], [-6.32, 5.48, 25.65], [-4.74, 4.57, 27.22], [-6.33, 0.01, 28.78], [-6.33, 3.66, 7.15], [-7.92, 4.57, 8.71], [-6.33, 3.66, 10.27], [-7.92, 4.57, 13.32], [-6.33, 3.66, 14.89], [-7.92, 4.57, 16.45], [-6.33, 3.66, 19.53], [-7.92, 4.57, 21.1], [-6.33, 3.66, 22.66], [-7.91, 2.75, 25.65], [-6.33, 1.83, 27.21], [-7.9, 2.75, 28.78], [-1.58, 0.91, 7.15], [-3.17, 1.83, 8.71], [-1.58, 0.91, 10.27], [-3.17, 1.83, 13.32], [-1.58, 0.91, 14.89], [-3.17, 1.83, 16.45], [-1.58, 0.91, 19.53], [-3.17, 1.83, 21.1], [-1.58, 0.91, 22.66], [-3.16, 5.48, 25.65], [-1.58, 4.57, 27.22], [-3.16, 5.48, 28.79], [-3.17, 3.66, 7.15], [-4.75, 4.57, 8.71], [-3.17, 3.66, 10.27], [-4.75, 4.57, 13.32], [-3.17, 3.66, 14.89], [-4.75, 4.57, 16.45], [-3.17, 3.66, 19.53], [-4.75, 4.57, 21.1], [-3.17, 3.66, 22.66], [-4.74, 2.74, 25.65], [-3.16, 1.82, 27.2], [-4.73, 2.73, 28.77], [-14.25, 0.91, 7.15], [-0.0, 1.83, 8.71], [-14.25, 0.91, 10.27], [-0.0, 1.83, 13.32], [-14.25, 0.91, 14.89], [-0.0, 1.83, 16.45], [-14.25, 0.91, 19.53], [-0.0, 1.83, 21.1], [-14.25, 0.91, 22.66], [-15.83, 5.48, 25.65], [-14.24, 4.57, 27.22], [-15.83, 0.0, 28.78], [-15.84, 3.66, 7.15], [-1.58, 4.57, 8.71], [-15.84, 3.66, 10.27], [-1.58, 4.57, 13.32], [-0.0, 3.66, 14.89], [-1.58, 4.57, 16.45], [-0.0, 3.66, 19.53], [-1.58, 4.57, 21.1], [-0.0, 3.66, 22.66], [-1.58, 2.74, 25.64], [-15.83, 1.82, 27.2], [-1.58, 2.73, 28.76], [-1.31, 2.48, 49.81], [-3.29, 1.36, 50.45], [-15.16, 0.17, 48.34], [-1.31, 4.24, 48.21], [-1.3, 2.88, 46.19], [-15.16, 1.48, 46.24], [-15.16, 0.15, 44.19], [-1.31, 4.24, 44.19], [-1.31, 2.89, 42.17], [-15.16, 1.5, 42.17], [-15.16, 0.15, 40.14], [-1.31, 4.24, 40.14], [-1.31, 2.89, 38.11], [-15.16, 1.5, 38.11], [-15.16, 0.14, 36.1], [-1.31, 4.22, 36.07], [-1.31, 2.92, 33.99], [-15.17, 1.51, 34.08], [-15.16, 5.26, 32.46], [-1.3, 4.11, 31.89], [-5.27, 2.48, 49.81], [-7.25, 1.36, 50.45], [-3.29, 0.17, 48.34], [-5.27, 4.24, 48.21], [-5.26, 2.88, 46.19], [-3.28, 1.48, 46.24], [-3.29, 0.15, 44.19], [-5.26, 4.24, 44.19], [-5.26, 2.89, 42.17], [-3.29, 1.5, 42.17], [-3.29, 0.15, 40.14], [-5.26, 4.24, 40.14], [-5.26, 2.89, 38.11], [-3.29, 1.5, 38.11], [-3.29, 0.14, 36.1], [-5.26, 4.22, 36.07], [-5.26, 2.92, 33.99], [-3.29, 1.5, 34.07], [-3.29, 5.26, 32.43], [-5.28, 4.11, 31.89], [-9.23, 2.48, 49.81], [-11.21, 1.36, 50.45], [-7.24, 0.17, 48.34], [-9.23, 4.24, 48.21], [-9.22, 2.88, 46.19], [-7.24, 1.48, 46.24], [-7.24, 0.15, 44.19], [-9.22, 4.24, 44.19], [-9.22, 2.89, 42.17], [-7.24, 1.5, 42.17], [-7.24, 0.15, 40.14], [-9.22, 4.24, 40.14], [-9.22, 2.89, 38.11], [-7.24, 1.5, 38.11], [-7.24, 0.14, 36.11], [-9.22, 4.22, 36.07], [-9.22, 2.91, 33.98], [-7.25, 1.51, 34.09], [-7.26, 5.26, 32.47], [-9.23, 4.1, 31.88], [-13.19, 2.48, 49.81], [-15.17, 1.36, 50.45], [-11.2, 0.17, 48.34], [-13.18, 4.24, 48.21], [-13.18, 2.88, 46.19], [-11.2, 1.48, 46.24], [-11.2, 0.15, 44.19], [-13.18, 4.24, 44.19], [-13.18, 2.89, 42.17], [-11.2, 1.5, 42.17], [-11.2, 0.15, 40.14], [-13.18, 4.24, 40.14], [-13.18, 2.89, 38.11], [-11.2, 1.5, 38.11], [-11.2, 0.14, 36.11], [-13.18, 4.22, 36.07], [-13.19, 2.92, 33.98], [-11.21, 1.51, 34.09], [-11.21, 5.25, 32.47], [-13.18, 4.11, 31.88]], "relaxed_positions_A": [[-11.08, 0.91, 7.15], [-12.67, 1.83, 8.71], [-11.09, 0.91, 10.27], [-12.67, 1.83, 13.32], [-11.09, 0.91, 14.89], [-12.67, 1.83, 16.45], [-11.09, 0.91, 19.53], [-12.67, 1.83, 21.1], [-11.09, 0.91, 22.66], [-12.66, 0.0, 25.69], [-11.08, 4.58, 27.26], [-12.66, 0.02, 28.81], [-12.67, 3.66, 7.15], [-14.25, 4.57, 8.71], [-12.67, 3.66, 10.27], [-14.25, 4.57, 13.32], [-12.67, 3.66, 14.89], [-14.25, 4.57, 16.45], [-12.67, 3.66, 19.53], [-14.25, 4.57, 21.1], [-12.67, 3.66, 22.66], [-14.24, 2.75, 25.69], [-12.66, 1.84, 27.25], [-14.25, 2.74, 28.81], [-7.92, 0.91, 7.15], [-9.5, 1.83, 8.71], [-7.92, 0.91, 10.27], [-9.5, 1.83, 13.32], [-7.92, 0.91, 14.89], [-9.5, 1.83, 16.45], [-7.92, 0.91, 19.53], [-9.5, 1.83, 21.1], [-7.92, 0.91, 22.66], [-9.49, 0.01, 25.69], [-7.91, 4.57, 27.26], [-9.5, 0.02, 28.81], [-9.5, 3.66, 7.15], [-11.09, 4.57, 8.71], [-9.5, 3.66, 10.27], [-11.09, 4.57, 13.32], [-9.5, 3.66, 14.89], [-11.09, 4.57, 16.45], [-9.5, 3.66, 19.53], [-11.09, 4.57, 21.1], [-9.5, 3.66, 22.66], [-11.08, 2.75, 25.69], [-9.49, 1.84, 27.25], [-11.08, 2.75, 28.82], [-4.75, 0.91, 7.15], [-6.34, 1.83, 8.71], [-4.75, 0.91, 10.27], [-6.33, 1.83, 13.32], [-4.75, 0.91, 14.89], [-6.33, 1.83, 16.45], [-4.75, 0.91, 19.53], [-6.33, 1.83, 21.1], [-4.75, 0.91, 22.66], [-6.33, 5.48, 25.7], [-4.74, 4.57, 27.26], [-6.33, 0.01, 28.82], [-6.33, 3.66, 7.15], [-7.92, 4.57, 8.71], [-6.33, 3.66, 10.27], [-7.92, 4.57, 13.32], [-6.33, 3.66, 14.89], [-7.92, 4.57, 16.45], [-6.33, 3.66, 19.53], [-7.92, 4.57, 21.1], [-6.33, 3.66, 22.66], [-7.91, 2.75, 25.69], [-6.33, 1.83, 27.25], [-7.9, 2.74, 28.82], [-1.58, 0.91, 7.15], [-3.17, 1.83, 8.71], [-1.58, 0.91, 10.27], [-3.17, 1.83, 13.32], [-1.58, 0.91, 14.89], [-3.17, 1.83, 16.45], [-1.58, 0.91, 19.53], [-3.17, 1.83, 21.1], [-1.58, 0.91, 22.66], [-3.16, 5.47, 25.7], [-1.57, 4.56, 27.26], [-3.16, 5.48, 28.82], [-3.17, 3.66, 7.15], [-4.75, 4.57, 8.71], [-3.17, 3.66, 10.27], [-4.75, 4.57, 13.32], [-3.17, 3.66, 14.89], [-4.75, 4.57, 16.45], [-3.17, 3.66, 19.53], [-4.75, 4.57, 21.1], [-3.17, 3.66, 22.66], [-4.74, 2.74, 25.69], [-3.16, 1.82, 27.24], [-4.74, 2.73, 28.81], [-14.25, 0.91, 7.15], [-0.0, 1.83, 8.71], [-14.25, 0.91, 10.27], [0.0, 1.83, 13.32], [-14.25, 0.91, 14.89], [0.0, 1.83, 16.45], [-14.25, 0.91, 19.53], [0.0, 1.83, 21.1], [-14.25, 0.91, 22.66], [-15.83, 5.48, 25.7], [-14.24, 4.57, 27.26], [-15.82, 0.0, 28.82], [-15.84, 3.66, 7.15], [-1.58, 4.57, 8.71], [-15.84, 3.66, 10.27], [-1.58, 4.57, 13.32], [0.0, 3.66, 14.89], [-1.58, 4.57, 16.45], [0.0, 3.66, 19.53], [-1.58, 4.57, 21.1], [0.0, 3.66, 22.66], [-1.58, 2.74, 25.69], [-15.83, 1.83, 27.24], [-1.58, 2.73, 28.8], [-1.31, 2.48, 49.86], [-3.29, 1.36, 50.5], [-15.17, 0.17, 48.39], [-1.31, 4.25, 48.27], [-1.31, 2.88, 46.24], [-15.16, 1.48, 46.3], [-15.17, 0.15, 44.25], [-1.31, 4.24, 44.25], [-1.31, 2.89, 42.22], [-15.17, 1.5, 42.22], [-15.17, 0.15, 40.19], [-1.31, 4.24, 40.19], [-1.31, 2.89, 38.16], [-15.17, 1.5, 38.16], [-15.16, 0.14, 36.16], [-1.31, 4.22, 36.12], [-1.31, 2.92, 34.03], [-15.17, 1.51, 34.14], [-15.16, 5.25, 32.52], [-1.31, 4.12, 31.93], [-5.27, 2.48, 49.86], [-7.25, 1.36, 50.5], [-3.29, 0.17, 48.39], [-5.27, 4.25, 48.27], [-5.27, 2.88, 46.24], [-3.29, 1.48, 46.3], [-3.29, 0.15, 44.25], [-5.27, 4.24, 44.25], [-5.27, 2.89, 42.22], [-3.29, 1.5, 42.22], [-3.29, 0.15, 40.19], [-5.27, 4.24, 40.19], [-5.27, 2.89, 38.16], [-3.29, 1.5, 38.16], [-3.29, 0.14, 36.16], [-5.27, 4.22, 36.12], [-5.27, 2.92, 34.03], [-3.29, 1.51, 34.14], [-3.29, 5.26, 32.51], [-5.28, 4.11, 31.93], [-9.23, 2.48, 49.86], [-11.21, 1.36, 50.5], [-7.25, 0.17, 48.39], [-9.23, 4.25, 48.27], [-9.23, 2.88, 46.24], [-7.25, 1.48, 46.3], [-7.25, 0.15, 44.25], [-9.23, 4.24, 44.25], [-9.23, 2.89, 42.22], [-7.25, 1.5, 42.22], [-7.25, 0.15, 40.19], [-9.23, 4.24, 40.19], [-9.23, 2.89, 38.16], [-7.25, 1.5, 38.16], [-7.25, 0.14, 36.16], [-9.23, 4.22, 36.11], [-9.23, 2.91, 34.03], [-7.25, 1.51, 34.14], [-7.26, 5.25, 32.52], [-9.23, 4.09, 31.92], [-13.19, 2.48, 49.86], [-15.17, 1.36, 50.5], [-11.21, 0.17, 48.39], [-13.19, 4.25, 48.27], [-13.18, 2.88, 46.24], [-11.21, 1.48, 46.3], [-11.21, 0.15, 44.25], [-13.19, 4.24, 44.25], [-13.19, 2.89, 42.22], [-11.21, 1.5, 42.22], [-11.21, 0.15, 40.19], [-13.19, 4.24, 40.19], [-13.19, 2.89, 38.16], [-11.21, 1.5, 38.16], [-11.21, 0.14, 36.16], [-13.19, 4.22, 36.12], [-13.19, 2.92, 34.03], [-11.21, 1.51, 34.14], [-11.21, 5.24, 32.53], [-13.18, 4.1, 31.92]], "largest_force_eV_per_A": 0.028}, "notes_on_the_results": {"warnings": ["The joined cell has rearranged, moving an atom of S in WS₂ by 1.8 Å, and another search could end elsewhere.", "Alone, the slab of WS₂ has rearranged, moving an atom of W by 1.8 Å, much as in the joined cell. Its bare levels are that slab's, and the work is measured against it."]}, "run_times": ["structure search with the learned potential PET-MAD and D3 (200 atoms): 227 s on 16 vCPUs (AMD EPYC).", "r²SCAN+rVV10 potentials and edges of a bulk crystal in our DFT code, 2 runs (2 to 6 atoms): 5 to 7 s each on 16 vCPUs (AMD EPYC, Intel Xeon).", "HSE06 band edges of a bulk crystal in our DFT code, 2 runs (2 to 6 atoms): 6 to 10 s each on 16 vCPUs (AMD EPYC).", "r²SCAN+rVV10 relaxation of a slab in our DFT code, 3 runs (80 to 200 atoms): 50 to 563 s each on 16 vCPUs (AMD EPYC).", "r²SCAN+rVV10 single point of a slab in our DFT code, 3 runs (80 to 200 atoms): 46 to 787 s each on 16 vCPUs (AMD EPYC, Intel Xeon)."]}